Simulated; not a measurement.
{"material": "Aea2 Si₂CN₄(100) on Fm-3m SnTe(100)", "family": "junctions of semiconductors and insulators", "design": {"substrate": "SnTe", "film": "Si2CN4", "fit": 1}, "method": "One abrupt interface between two stoichiometric slabs in vacuum, at 0 K, with the film strained to the substrate. Indices are on the axes of each space group's standard setting. Each crystal was relaxed beforehand in r²SCAN+rVV10 in VASP. The learned potential PET-MAD ranked its faces and endings, and with D3 chose the arrangement, and but for magnetic metals and some other magnets set the film's thinning and inner displacements and each slab's far face, which DFT holds as they are. r²SCAN+rVV10 in our DFT code (PAW, 480 eV, dipole correction) relaxed up to 6 Å on each side of the interface, and the same atoms of each slab alone, for up to three pairs of endings. The values are those of the pair with the highest work of separation less the cost of its two cuts, which is the potential's less what the bare slabs gain in DFT. Band edges are those of the unstrained bulk crystals in HSE06, plus any spin–orbit shift, lined up by the atoms' potentials in each slab's middle, and followed to the interface along any field there. The spin–orbit shifts of SnTe are HSE06's own, on that build. They're how far the whole zone's edges move, against the mean potential, when the coupling is turned on.", "check_against_measurements": {"summary": "The valence offsets were compared with published measurements on 103 pairs, whatever face was measured, and the conduction offsets on 40, many of them derived from measured gaps. They were 0.91 and 0.93 eV off (root mean square). Half of the valence offsets were within 0.38 eV, but 19 missed by over 1 eV, and the worst by 3.9 eV. Sorted afterwards, those with a face that is said to be made neutral by a partly filled plane, or with a warning of a field, did no better than predicting no change, and those with a gap of over 6 eV were about 1.2 eV off. The work and the dipole are unchecked. About a fifth of the library was added after this comparison: most of its magnets, ordered alloys and semimetals, every crystal of over 24 atoms, and those with Pr, Nd or a noble gas.", "properties": {"valence offset": {"bar": "missed, with a mean error in a change of 0.92 eV, against a bar of 0.35 and 1.76 for predicting no change", "least_change_taken_as_resolved": "0.95 eV"}, "conduction offset": {"bar": "missed, with a mean error in a change of 0.70 eV, against a bar of 0.35 and 1.42 for predicting no change", "least_change_taken_as_resolved": "0.95 eV"}}}, "known_limit": "Our DFT code often warns that a k-mesh, which is shifted off Γ, lacks the crystal's symmetry. For 107 bulk crystals with that warning, the HSE06 gaps were within 0.1 eV of VASP's. Its effect on the slabs is untested.", "warnings": ["Nothing tests how far the two crystals would react in time, or whether this interface could be grown. Other faces, endings or oxygen contents can give very different values."], "caution": "Some of these results are doubtful; see the notes after them.", "substrate": {"formula": "SnTe", "space_group": "Fm-3m", "lattice_lengths_A": [6.337, 6.337, 6.337], "face": "(100)", "cells_in_the_ending": 1, "outer_planes_before_relaxing": "SnTe, SnTe at 3.2 Å", "on_the_relaxed_bare_face": "each element's outermost atom lies at a depth of 0.0 Å for Te and 0.1 Å for Sn", "hse06_gap_eV": null, "r2scan_rvv10_gap_without_spin_orbit_coupling_eV": 0.06, "spin_orbit_coupling_included": true, "bare_ionisation_energy_eV": null, "bare_electron_affinity_eV": null}, "film": {"formula": "Si2CN4", "space_group": "Aea2", "lattice_lengths_A": [5.447, 13.937, 4.835], "face": "(100)", "cells_in_the_ending": 1, "outer_planes_before_relaxing": "SiN, CN₂ at 0.7 Å, SiN at 1.3 Å, SiN at 2.8 Å", "on_the_relaxed_bare_face": "each element's outermost atom lies at a depth of 0.0 Å for N, 0.5 Å for Si and 0.6 Å for C", "note": "The lattice lengths are the unstrained crystal's, and the bare levels the strained film's.", "hse06_gap_eV": 5.76, "r2scan_rvv10_gap_without_spin_orbit_coupling_eV": 4.9, "spin_orbit_coupling_included": false, "bare_ionisation_energy_eV": 7.71, "bare_electron_affinity_eV": 1.94}, "fit": "3 cells of Si₂CN₄(100) on 5 of SnTe(100), with [013] along [01-3], in 100.4 Å² and 217 atoms; the film is strained by +1.7% and −2.3% in the plane and −0.6% along its normal", "values": {"valence_offset_eV": null, "conduction_offset_eV": null, "work_of_separation_J_per_m2": 0.71, "shortest_distance_across_A": 2.14, "interface_dipole_eV": 1.11, "alignment": null}, "standard_errors": {}, "definitions": {"valence_offset_eV": "The film's valence edge less the substrate's.", "conduction_offset_eV": "The film's conduction edge less the substrate's.", "work_of_separation_J_per_m2": "The energy to part the interface into two relaxed slabs, with the film still strained.", "shortest_distance_across_A": "The shortest distance between an atom of the substrate and one of the film.", "interface_dipole_eV": "How far joining raises the film's levels against the substrate's, from where a common vacuum level puts them."}, "search": ["the learned potential PET-MAD, with D3's dispersion, relaxed 32 placings, and has a work of separation of 0.75 J/m² for this one", "SnTe ends, before relaxing and in one cell of its face, in SnTe, SnTe at 3.2 Å", "Si₂CN₄ ends, before relaxing and in one cell of its face, in SiN, CN₂ at 0.7 Å, SiN at 1.3 Å, SiN at 2.8 Å"], "other_endings": [], "bonding": "shortest distance across 2.14 Å (N–Sn, the film's atom first); contacts within 1.17 times their covalent radii and 0.7 Å of both atoms' shortest: N–Sn 3.0 per nm² at 2.14–2.22 Å, Si–Te 2.0 per nm² at 2.63 Å, Si–Sn 1.0 per nm² at 2.69 Å", "structure": {"cell_A": [[4.481, 8.962, 0.0], [-8.962, 4.481, 0.0], [0.0, 0.0, 53.76]], "symbols": "Sn Te Sn Te Sn Te Sn Te Sn Te Sn Te Sn Te Sn Te Sn Te Sn Te Sn Te Sn Te Sn Te Sn Te Sn Te Sn Te Sn Te Sn Te Sn Te Sn Te Sn Te Sn Te Sn Te Sn Te Sn Te Sn Te Sn Te Sn Te Sn Te Sn Te Sn Te Sn Te Sn Te Sn Te Sn Te N Si N C N Si N N Si N C N Si N N Si N C N Si N N Si N C N Si N N Si N C N Si N N Si N C N Si N N Si N C N Si N N Si N C N Si N N Si N C N Si N N Si N C N Si N N Si N C N Si N N Si N C N Si N N Si N C N Si N N Si N C N Si N N Si N C N Si N N Si N C N Si N N Si N C N Si N N Si N C N Si N N Si N C N Si N N Si N C N Si N N Si N C N Si N", "substrate_atoms": 70, "positions_from_the_learned_potential_A": [[-4.48, 4.5, 7.52], [-2.25, 6.71, 7.42], [-2.25, 6.73, 10.44], [-4.5, 4.47, 10.51], [-4.48, 4.48, 13.74], [-2.24, 6.72, 13.74], [-2.24, 6.72, 16.91], [-4.48, 4.48, 16.91], [-4.48, 4.48, 20.08], [-2.24, 6.72, 20.08], [-2.31, 6.68, 23.17], [-4.49, 4.48, 23.21], [-4.28, 4.46, 26.79], [-2.48, 6.96, 26.58], [-4.48, 8.98, 7.52], [-2.25, 11.19, 7.42], [-2.25, 11.21, 10.44], [-4.5, 8.95, 10.51], [-4.48, 8.96, 13.74], [-2.24, 11.2, 13.74], [-2.24, 11.2, 16.91], [-4.48, 8.96, 16.91], [-4.48, 8.96, 20.08], [-2.24, 11.2, 20.08], [-2.27, 11.19, 23.36], [-4.49, 8.96, 23.15], [-4.65, 9.02, 26.54], [-2.17, 11.06, 26.29], [-0.0, 0.02, 7.52], [-6.73, 6.71, 7.42], [-6.73, 6.73, 10.44], [4.47, 8.95, 10.51], [0.0, 0.0, 13.74], [-6.72, 6.72, 13.74], [-6.72, 6.72, 16.91], [0.0, 0.0, 16.91], [0.0, 0.0, 20.08], [-6.72, 6.72, 20.08], [-6.68, 6.69, 23.39], [-4.47, 13.44, 23.18], [-4.65, 12.94, 27.3], [-6.75, 6.83, 26.36], [-0.0, 4.5, 7.52], [2.23, 6.71, 7.42], [2.23, 6.73, 10.44], [-0.02, 4.47, 10.51], [0.0, 4.48, 13.74], [2.24, 6.72, 13.74], [2.24, 6.72, 16.91], [0.0, 4.48, 16.91], [0.0, 4.48, 20.08], [2.24, 6.72, 20.08], [2.31, 6.78, 23.28], [-0.0, 4.49, 23.29], [0.1, 4.43, 26.31], [2.19, 6.71, 26.24], [-0.0, 8.98, 7.52], [-2.25, 2.23, 7.42], [-2.25, 2.24, 10.44], [-0.02, 8.95, 10.51], [0.0, 8.96, 13.74], [-2.24, 2.24, 13.74], [-2.24, 2.24, 16.91], [0.0, 8.96, 16.91], [0.0, 8.96, 20.08], [-2.24, 2.24, 20.08], [-2.19, 2.2, 23.16], [0.0, 8.96, 23.31], [-0.0, 9.04, 26.37], [-2.24, 2.32, 26.44], [2.77, 6.67, 46.34], [1.93, 7.94, 45.8], [0.27, 8.08, 45.78], [-0.81, 7.52, 45.76], [-3.41, 11.55, 45.73], [-4.94, 10.87, 45.28], [2.77, 9.19, 45.01], [-5.28, 11.47, 43.66], [3.5, 8.69, 43.51], [-8.45, 4.99, 43.23], [0.15, 5.34, 43.04], [1.27, 5.76, 42.86], [2.92, 6.0, 42.48], [2.31, 9.03, 42.3], [3.04, 6.78, 40.94], [2.16, 8.24, 40.78], [0.49, 8.12, 40.42], [-0.59, 7.56, 40.29], [-3.16, 11.53, 40.15], [-4.7, 10.9, 39.77], [2.95, 9.22, 39.6], [-5.28, 11.46, 38.24], [3.52, 8.67, 38.07], [-8.4, 4.84, 37.7], [0.16, 5.34, 37.56], [1.23, 5.9, 37.42], [2.9, 6.0, 37.06], [2.3, 9.03, 36.9], [3.04, 6.78, 35.52], [2.16, 8.24, 35.36], [0.49, 8.12, 35.0], [-0.59, 7.56, 34.87], [-3.16, 11.53, 34.73], [-4.7, 10.9, 34.35], [2.95, 9.22, 34.18], [-5.24, 11.47, 32.82], [3.54, 8.68, 32.67], [-8.44, 4.97, 32.25], [0.2, 5.28, 32.18], [1.32, 5.71, 32.04], [2.95, 5.98, 31.65], [2.29, 8.99, 31.52], [3.07, 6.77, 30.12], [2.24, 8.25, 29.97], [0.58, 7.99, 29.56], [-0.46, 7.38, 29.68], [-3.07, 11.3, 29.98], [-4.52, 10.94, 29.09], [3.01, 9.24, 28.85], [-4.7, 6.67, 46.34], [-5.54, 7.94, 45.8], [1.77, 3.6, 45.78], [0.68, 3.04, 45.76], [-1.91, 7.06, 45.73], [-3.44, 6.39, 45.28], [-4.7, 9.19, 45.01], [-3.78, 6.99, 43.66], [-3.96, 8.69, 43.51], [-2.48, 9.47, 43.23], [-7.32, 5.34, 43.04], [-6.2, 5.76, 42.86], [-4.55, 6.0, 42.48], [-5.15, 9.03, 42.3], [-4.43, 6.78, 40.94], [-5.31, 8.24, 40.78], [-6.98, 8.12, 40.42], [0.91, 3.08, 40.29], [-1.67, 7.05, 40.15], [-3.21, 6.42, 39.77], [-4.52, 9.22, 39.6], [-3.78, 6.98, 38.24], [-3.95, 8.67, 38.07], [-2.42, 9.33, 37.7], [-7.31, 5.34, 37.56], [-6.24, 5.9, 37.42], [-4.57, 6.0, 37.06], [-5.17, 9.03, 36.9], [-4.43, 6.78, 35.52], [-5.31, 8.24, 35.36], [-6.98, 8.12, 35.0], [0.91, 3.08, 34.87], [-1.67, 7.05, 34.73], [-3.21, 6.42, 34.35], [-4.52, 9.22, 34.18], [-3.78, 6.98, 32.82], [-3.93, 8.67, 32.66], [-2.41, 9.36, 32.35], [-7.29, 5.32, 32.09], [-6.17, 5.73, 31.91], [-4.52, 6.01, 31.6], [-5.1, 9.03, 31.45], [-4.32, 6.83, 30.05], [-5.22, 8.28, 29.88], [-6.9, 7.91, 29.65], [0.93, 3.1, 29.46], [-1.51, 6.8, 29.8], [-2.97, 6.32, 29.07], [-4.6, 9.28, 28.66], [-3.21, 2.19, 46.34], [-4.04, 3.46, 45.8], [-5.7, 3.6, 45.78], [-2.31, 12.0, 45.76], [-0.42, 2.58, 45.73], [-1.95, 1.91, 45.28], [-3.21, 4.71, 45.01], [-2.29, 2.51, 43.66], [-2.47, 4.21, 43.51], [-0.99, 4.99, 43.23], [-1.34, 9.82, 43.04], [-0.22, 10.24, 42.86], [1.43, 10.48, 42.48], [-3.66, 4.55, 42.3], [-2.93, 2.3, 40.94], [-3.82, 3.76, 40.78], [-5.49, 3.64, 40.42], [-2.08, 12.05, 40.29], [-0.17, 2.57, 40.15], [-1.72, 1.94, 39.77], [-3.03, 4.74, 39.6], [-2.29, 2.5, 38.24], [-2.46, 4.19, 38.07], [-0.93, 4.84, 37.7], [-1.33, 9.82, 37.56], [-0.27, 10.38, 37.42], [1.41, 10.48, 37.06], [-3.67, 4.55, 36.9], [-2.93, 2.3, 35.52], [-3.82, 3.76, 35.36], [-5.49, 3.64, 35.0], [-2.08, 12.05, 34.87], [-0.17, 2.57, 34.73], [-1.72, 1.94, 34.35], [-3.03, 4.74, 34.18], [-2.27, 2.5, 32.82], [-2.44, 4.2, 32.67], [-0.94, 4.91, 32.32], [-1.31, 9.79, 32.17], [-0.21, 10.27, 31.98], [1.44, 10.46, 31.65], [-3.63, 4.55, 31.47], [-2.89, 2.29, 30.09], [-3.79, 3.74, 29.96], [-5.43, 3.42, 29.61], [-2.0, 11.82, 29.81], [-0.24, 2.84, 29.25], [-1.65, 1.94, 28.95], [-3.2, 4.69, 28.7]], "relaxed_positions_A": [[-4.48, 4.5, 7.52], [-2.25, 6.71, 7.42], [-2.25, 6.73, 10.44], [-4.5, 4.47, 10.51], [-4.48, 4.48, 13.74], [-2.24, 6.72, 13.74], [-2.24, 6.72, 16.91], [-4.48, 4.48, 16.91], [-4.48, 4.48, 20.08], [-2.24, 6.72, 20.08], [-2.35, 6.67, 23.14], [-4.47, 4.47, 23.24], [-4.28, 4.45, 26.77], [-2.52, 6.95, 26.57], [-4.48, 8.98, 7.52], [-2.25, 11.19, 7.42], [-2.25, 11.21, 10.44], [-4.5, 8.95, 10.51], [-4.48, 8.96, 13.74], [-2.24, 11.2, 13.74], [-2.24, 11.2, 16.91], [-4.48, 8.96, 16.91], [-4.48, 8.96, 20.08], [-2.24, 11.2, 20.08], [-2.27, 11.19, 23.38], [-4.49, 8.98, 23.19], [-4.7, 8.97, 26.54], [-2.19, 11.02, 26.35], [0.0, 0.02, 7.52], [-6.73, 6.71, 7.42], [-6.73, 6.73, 10.44], [4.47, 8.95, 10.51], [0.0, 0.0, 13.74], [-6.72, 6.72, 13.74], [-6.72, 6.72, 16.91], [0.0, 0.0, 16.91], [0.0, 0.0, 20.08], [-6.72, 6.72, 20.08], [-6.67, 6.66, 23.4], [-4.46, 13.46, 23.25], [-4.7, 12.93, 27.29], [-6.75, 6.8, 26.4], [0.0, 4.5, 7.52], [2.23, 6.71, 7.42], [2.23, 6.73, 10.44], [-0.02, 4.47, 10.51], [0.0, 4.48, 13.74], [2.24, 6.72, 13.74], [2.24, 6.72, 16.91], [0.0, 4.48, 16.91], [0.0, 4.48, 20.08], [2.24, 6.72, 20.08], [2.33, 6.76, 23.29], [-0.03, 4.51, 23.31], [0.04, 4.36, 26.31], [2.16, 6.68, 26.28], [0.0, 8.98, 7.52], [-2.25, 2.23, 7.42], [-2.25, 2.24, 10.44], [-0.02, 8.95, 10.51], [0.0, 8.96, 13.74], [-2.24, 2.24, 13.74], [-2.24, 2.24, 16.91], [0.0, 8.96, 16.91], [0.0, 8.96, 20.08], [-2.24, 2.24, 20.08], [-2.18, 2.19, 23.13], [0.01, 8.96, 23.29], [-0.03, 9.03, 26.29], [-2.27, 2.3, 26.45], [2.79, 6.68, 46.36], [1.95, 7.94, 45.82], [0.3, 8.09, 45.8], [-0.79, 7.52, 45.78], [-3.39, 11.55, 45.75], [-4.92, 10.88, 45.31], [2.79, 9.2, 45.03], [-5.26, 11.48, 43.68], [3.52, 8.69, 43.53], [-8.43, 4.99, 43.26], [0.17, 5.35, 43.06], [1.29, 5.77, 42.88], [2.94, 6.01, 42.5], [2.33, 9.04, 42.32], [3.06, 6.79, 40.96], [2.18, 8.25, 40.8], [0.51, 8.12, 40.44], [-0.57, 7.57, 40.31], [-3.14, 11.54, 40.17], [-4.68, 10.91, 39.79], [2.97, 9.22, 39.62], [-5.26, 11.47, 38.26], [3.54, 8.68, 38.09], [-8.38, 4.85, 37.72], [0.18, 5.35, 37.58], [1.25, 5.9, 37.44], [2.92, 6.01, 37.09], [2.32, 9.04, 36.92], [3.06, 6.79, 35.55], [2.18, 8.25, 35.38], [0.51, 8.12, 35.02], [-0.57, 7.57, 34.89], [-3.14, 11.54, 34.75], [-4.68, 10.91, 34.37], [2.97, 9.22, 34.2], [-5.22, 11.47, 32.84], [3.55, 8.68, 32.68], [-8.43, 4.99, 32.27], [0.21, 5.3, 32.22], [1.34, 5.72, 32.09], [2.97, 5.99, 31.67], [2.3, 9.0, 31.54], [3.07, 6.78, 30.15], [2.24, 8.25, 29.99], [0.57, 8.01, 29.59], [-0.46, 7.39, 29.7], [-3.09, 11.28, 29.95], [-4.55, 10.93, 29.08], [3.02, 9.24, 28.87], [-4.68, 6.68, 46.36], [-5.52, 7.94, 45.82], [1.79, 3.61, 45.8], [0.7, 3.04, 45.78], [-1.89, 7.07, 45.75], [-3.42, 6.4, 45.31], [-4.68, 9.2, 45.03], [-3.76, 7.0, 43.68], [-3.94, 8.69, 43.53], [-2.46, 9.47, 43.26], [-7.3, 5.35, 43.06], [-6.18, 5.77, 42.88], [-4.53, 6.01, 42.5], [-5.13, 9.04, 42.32], [-4.41, 6.79, 40.96], [-5.29, 8.25, 40.8], [-6.96, 8.12, 40.44], [0.93, 3.09, 40.31], [-1.65, 7.06, 40.17], [-3.19, 6.43, 39.79], [-4.5, 9.22, 39.62], [-3.76, 6.99, 38.26], [-3.93, 8.68, 38.09], [-2.4, 9.33, 37.72], [-7.29, 5.35, 37.58], [-6.22, 5.9, 37.44], [-4.55, 6.01, 37.09], [-5.15, 9.04, 36.92], [-4.41, 6.79, 35.55], [-5.29, 8.25, 35.38], [-6.96, 8.12, 35.02], [0.93, 3.09, 34.89], [-1.65, 7.06, 34.75], [-3.19, 6.43, 34.37], [-4.5, 9.22, 34.2], [-3.76, 6.98, 32.84], [-3.91, 8.68, 32.68], [-2.4, 9.38, 32.38], [-7.28, 5.34, 32.12], [-6.15, 5.75, 31.96], [-4.5, 6.02, 31.62], [-5.08, 9.04, 31.46], [-4.32, 6.83, 30.07], [-5.23, 8.27, 29.91], [-6.91, 7.93, 29.71], [0.92, 3.12, 29.49], [-1.51, 6.8, 29.8], [-2.98, 6.3, 29.08], [-4.64, 9.27, 28.66], [-3.19, 2.2, 46.36], [-4.02, 3.46, 45.82], [-5.68, 3.61, 45.8], [-2.29, 12.01, 45.78], [-0.4, 2.59, 45.75], [-1.93, 1.91, 45.31], [-3.19, 4.72, 45.03], [-2.27, 2.52, 43.68], [-2.45, 4.21, 43.53], [-0.97, 4.99, 43.26], [-1.32, 9.83, 43.06], [-0.2, 10.25, 42.88], [1.45, 10.49, 42.5], [-3.64, 4.56, 42.32], [-2.91, 2.31, 40.96], [-3.8, 3.76, 40.8], [-5.47, 3.64, 40.44], [-2.06, 12.05, 40.31], [-0.15, 2.58, 40.17], [-1.7, 1.95, 39.79], [-3.01, 4.74, 39.62], [-2.27, 2.51, 38.26], [-2.44, 4.2, 38.09], [-0.91, 4.85, 37.72], [-1.31, 9.83, 37.58], [-0.25, 10.38, 37.44], [1.43, 10.49, 37.09], [-3.65, 4.55, 36.92], [-2.91, 2.31, 35.55], [-3.8, 3.76, 35.38], [-5.47, 3.64, 35.02], [-2.06, 12.05, 34.89], [-0.15, 2.58, 34.75], [-1.7, 1.95, 34.37], [-3.01, 4.74, 34.2], [-2.25, 2.51, 32.84], [-2.42, 4.2, 32.68], [-0.93, 4.93, 32.35], [-1.29, 9.81, 32.2], [-0.19, 10.29, 32.03], [1.46, 10.47, 31.67], [-3.61, 4.56, 31.48], [-2.89, 2.29, 30.11], [-3.8, 3.73, 29.98], [-5.45, 3.44, 29.66], [-2.02, 11.82, 29.82], [-0.24, 2.85, 29.24], [-1.65, 1.93, 28.98], [-3.21, 4.68, 28.71]], "largest_force_eV_per_A": 0.024}, "notes_on_the_results": {"warnings": ["Over the whole zone, and with spin–orbit coupling, HSE06 leaves SnTe next to no gap, so it has no band edges to line up."], "why_null": "Values of hse06_gap_eV, bare_ionisation_energy_eV, bare_electron_affinity_eV, valence_offset_eV, conduction_offset_eV and alignment that aren't known to be sound are left out."}, "run_times": ["structure search with the learned potential PET-MAD and D3 (217 atoms): 1,034 s on 16 vCPUs (AMD EPYC).", "r²SCAN+rVV10 potentials and edges of a bulk crystal in our DFT code, 2 runs (2 to 14 atoms): 4 to 5 s each on 16 vCPUs (AMD EPYC).", "HSE06 band edges of a bulk crystal in our DFT code, 2 runs (2 to 14 atoms): 4 to 16 s each on 16 vCPUs (AMD EPYC).", "r²SCAN+rVV10 relaxation of a slab in our DFT code, 3 runs (70 to 217 atoms): 33 to 605 s each on 16 vCPUs (AMD EPYC, Intel Xeon).", "r²SCAN+rVV10 single point of a slab in our DFT code, 3 runs (70 to 217 atoms): 40 to 180 s each on 16 vCPUs (AMD EPYC, Intel Xeon).", "HSE06 band edges of SnTe, at listed points and over the zone, in our DFT code (2 atoms): 7 s on 16 vCPUs (AMD EPYC).", "HSE06 band edges of SnTe over the zone, without and with spin–orbit coupling, each started from r²SCAN, in our DFT code (2 atoms): 16 s on 16 vCPUs (Intel Xeon).", "HSE06 band edges of Si₂CN₄, at listed points and over the zone, in our DFT code (14 atoms): 15 s on 16 vCPUs (Intel Xeon)."]}